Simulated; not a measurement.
{"property": "energy of a planar fault in a random alloy", "host": "Ti", "host_structure": "hcp", "alloy": "Ti(1−x)Zr(x) at x = 0.5", "fault": "midpoint of the slip by 1/3[1 -1 0 0] on (0 0 0 1)", "series": ["The midpoint of the slip by 1/3[1 -1 0 0] on (0 0 0 1) in hcp Ti(1−x)Zr(x)"], "definition": "The energy is the excess over the same cell before it slips, for each unit of area. The midpoint lies at or near the top of the slip's barrier. It's the mean over six planes, each slipped in turn, with no atoms changing places, and so with no segregation. The alloy is taken as random, in the host's structure, and needn't be stable so.", "method": "r²SCAN, with plane waves and PAW, in a leaning periodic cell of 72 atoms with no vacuum, and one fault in its 15 Å. The cell is a special quasirandom one of our own making, with as many guests in each plane, annealed so that their pairs, and the changes in those on slipping, are near a random alloy's. Its volume and c/a and atoms were relaxed. After each slip the atoms and the cell's height relaxed again, with each atomic plane's centre held sideways. The plane waves faded out smoothly about a cutoff of 360 eV, with Gaussian smearing of 0.2 eV, and energies are taken to zero width. It was relaxed on 3×3×2 k-points, and its energy is on 5×5×4. The DFT code's search for lower electronic states ran on each final structure, on the coarser mesh, and included magnetic ones. PBEsol and RPBE repeated every slip as single points on r²SCAN's structures, at 330 and 330 eV. The structures were scaled by 0.989 for PBEsol and 1.011 for RPBE, which brings the pure host to that functional's own volume. There is no spin–orbit coupling, and no vibration or temperature. r²SCAN took 3 such cells, from different seeds, and the energy is their mean. The other methods took the first alone, and add r²SCAN's change from that to the mean. The details below are the first's.", "known_errors": "The energy of slip hasn't been checked against measurements. Denser k-meshes moved three metallic alloys' energies by about 2 mJ/m² or less, which is up to a third of a small one. Six pure metals in this short cell were within 3 mJ/m² of their own records, which is 16% for Ag. Dilute cells from different seeds can be alike, and then understate the error. ", "fault_energy_mJ_per_m2": {"r2SCAN": 282, "PBEsol": 223, "RPBE": 243}, "agreement": "The methods agree on the sign. They span 59, or 24% of their mean size.", "by_cell_r2SCAN_mJ_per_m2": [279, 287, 279], "by_slip_mJ_per_m2": {"r2SCAN": [288, 280, 268, 247, 295, 296], "PBEsol": [234, 223, 216, 193, 220, 237], "RPBE": [252, 239, 236, 212, 243, 260]}, "standard_deviation_of_single_slips_r2SCAN_mJ_per_m2": 18.7, "at_the_fault_r2SCAN": {"on_the_coarser_mesh_mJ_per_m2": 276, "expansion_along_the_normal_ang": 0.06, "bonds_across_a_plane": {"Ti–Ti": {"count": 7.0, "mean_ang": 3.029}, "Ti–Zr": {"count": 15.3, "mean_ang": 3.079}, "Zr–Zr": {"count": 8.0, "mean_ang": 3.163}}}, "before_the_slip_r2SCAN": {"a_ang": 3.106, "c_ang": 4.881, "a_over_the_host's": 1.0581, "bonds_in_the_cell": {"Ti–Ti": {"count": 108.0, "mean_ang": 3.012}, "Ti–Zr": {"count": 216.0, "mean_ang": 3.067}, "Zr–Zr": {"count": 108.0, "mean_ang": 3.141}}, "cell_ang": [[9.319, -5.38, 0.0], [0.0, 10.761, 0.0], [0.0, 0.0, 14.644]], "atoms_ang": ["Zr 1.480 0.855 1.317", "Zr 3.142 3.708 1.137", "Zr 4.773 0.795 1.210", "Zr 6.264 3.579 1.240", "Ti 7.761 0.882 1.215", "Ti -0.026 8.937 1.228", "Zr 1.558 6.409 1.359", "Ti 3.213 -1.841 1.294", "Ti 4.724 6.332 1.137", "Ti 6.198 -1.830 1.246", "Ti 7.741 -4.519 1.108", "Zr -0.156 3.589 1.159", "Zr 3.273 1.838 3.708", "Zr 4.530 4.620 3.694", "Ti 6.290 1.629 3.666", "Zr 7.914 4.499 3.627", "Ti -0.118 7.176 3.630", "Ti 1.658 -1.112 3.604", "Ti 3.168 7.335 3.725", "Ti 4.576 -0.889 3.670", "Zr 6.154 -3.617 3.585", "Ti 7.721 -0.772 3.601", "Zr -0.168 1.860 3.691", "Zr 1.448 4.442 3.743", "Zr 1.547 0.871 6.013", "Ti 3.070 3.689 6.169", "Ti 4.746 0.871 6.056", "Zr 6.174 3.473 6.036", "Zr 7.845 0.790 6.183", "Zr 0.135 8.917 6.077", "Ti 1.612 6.319 5.952", "Ti 3.122 -1.714 6.103", "Ti 4.557 6.341 6.099", "Zr 6.182 -1.811 6.020", "Zr 7.648 -4.515 6.306", "Ti -0.046 3.553 6.160", "Zr 3.145 1.794 8.445", "Zr 4.862 4.568 8.588", "Ti 6.207 1.849 8.544", "Ti 7.813 4.331 8.579", "Zr 0.094 7.257 8.617", "Ti 1.429 -0.787 8.550", "Zr 3.104 7.110 8.489", "Zr 4.776 -0.818 8.563", "Ti 6.098 -3.508 8.578", "Ti 7.742 -1.154 8.566", "Ti 0.011 1.837 8.551", "Zr 1.384 4.496 8.524", "Zr 1.488 0.968 10.985", "Zr 3.152 3.725 10.980", "Zr 4.728 0.997 11.023", "Ti 6.385 3.538 11.032", "Zr 7.722 0.743 10.908", "Ti -0.062 9.025 11.005", "Ti 1.554 6.290 10.991", "Zr 3.005 -1.822 10.903", "Ti 4.744 6.349 11.039", "Ti 6.266 -1.931 11.013", "Zr 7.681 -4.538 10.883", "Ti -0.128 3.560 11.015", "Zr 3.102 1.834 13.456", "Ti 4.893 4.520 13.354", "Ti 6.282 1.897 13.429", "Ti 7.782 4.535 13.419", "Zr -0.087 7.190 13.395", "Zr 1.509 -0.931 13.494", "Zr 3.189 7.050 13.428", "Zr 4.748 -1.014 13.399", "Ti 6.325 -3.599 13.457", "Ti 7.620 -0.918 13.427", "Ti -0.124 1.774 13.403", "Zr 1.430 4.506 13.367"]}, "notes_on_the_results": {"doubts": ["For 18 of the structures r²SCAN's search found a state with moments on most atoms of an element, of up to 1.0 μB, and up to 1.7 meV an atom lower. The host isn't a magnet, so that was taken as the functional's error, and the state without spin is given."]}, "run_times": ["r²SCAN relaxation of the perfect crystal, in the DFT code (2 atoms): 17 s on 8 vCPUs (AMD EPYC).", "r²SCAN relaxation and single point of the perfect alloy, in the DFT code, 3 runs (72 atoms): 2,024 to 2,696 s each on 16 vCPUs (Intel Xeon).", "r²SCAN relaxation and single point of the alloy, slipped on one plane, in the DFT code, 18 runs (72 atoms): 2,440 to 6,185 s each on 16 vCPUs (AMD EPYC, AMD EPYC 9755, Intel Xeon).", "PBEsol search for the perfect crystal's volume, in the DFT code (2 atoms): 5 s on 8 vCPUs (AMD EPYC).", "PBEsol single points on r²SCAN's structures, in the DFT code, 7 runs (72 atoms): 308 to 1,112 s each on 16 vCPUs (AMD EPYC 9755, Intel Xeon, Intel Xeon 6975P-C).", "RPBE search for the perfect crystal's volume, in the DFT code (2 atoms): 7 s on 8 vCPUs (AMD EPYC).", "RPBE single points on r²SCAN's structures, in the DFT code, 7 runs (72 atoms): 504 to 1,031 s each on 16 vCPUs (AMD EPYC 9755, Intel Xeon 6975P-C, Intel Xeon Platinum 8259CL, Intel Xeon Platinum 8488C)."]}